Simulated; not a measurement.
{"formula": "Rb5LaMo4O16", "space_group": "P2/m", "property": "Bader charges", "method": {"name": "r²SCAN, with Bader's analysis of the density", "program": "our DFT code", "known_error": "In our tests on over 100 crystals, our DFT code's and VASP's mean charges of an element differed by 0.01 e in the median, and by about 0.3 e at most, in perchlorates, where our DFT code's match a calculation with all the electrons."}, "notes": ["Sites are numbered by element in the order of the structure's list, and are given only where an element's atoms differ by 0.05 e or more.", "A Bader charge is not an oxidation state: in a salt it's usually smaller, and in an alloy it also counts how the atoms share the space.", "Our own script averages the atoms' charges, and gives any maximum of the density on a bond between two like atoms of a non-metal or metalloid to those atoms.", "The remaining notes are on the crystal's structure and ground state.", "In a wide-gap oxide of Ti, V, Nb, Ta, Mo or W, the gap in r²SCAN is typically 0 to 15% below the measured edge of absorption, by our tests."], "structure": {"cell": {"a": 8.11, "b": 6.185, "c": 9.95, "beta": 107.6}, "sites": [["Rb", "1a", 0, 0, 0], ["Rb", "2m", 0.4147, 0, 0.8104], ["Rb", "2n", 0.1391, 0.5, 0.7084], ["La", "1h", 0.5, 0.5, 0.5], ["Mo", "2m", 0.1951, 0, 0.4063], ["Mo", "2n", 0.292, 0.5, 0.0983], ["O", "2m", 0.0308, 0, 0.6641], ["O", "2m", 0.2837, 0, 0.2683], ["O", "2n", 0.1108, 0.5, 0.159], ["O", "2n", 0.4827, 0.5, 0.253], ["O", "4o", 0.275, 0.2399, 0.5078], ["O", "4o", 0.2912, 0.2715, 0.9932]], "relaxed_in": "r²SCAN", "starting_structure": "a guess, made by putting other elements into another crystal's structure, and relaxing or resizing it with learned potentials"}, "values": {"mean_charges_e": {"Rb": 0.89, "La": 2.27, "Mo": 2.69, "O": -1.09}, "charges_of_unlike_sites_e": {"O1": -1.05, "O2": -1.01, "O3": -1.05, "O4": -1.18, "O5": -1.15, "O6": -1.07}, "mean_basin_volumes_Å3": {"Rb": 25.1, "La": 19.8, "Mo": 11.0, "O": 17.9}}, "ground_state": {"method": "r²SCAN", "program": "our DFT code", "energy_above_hull_meV_per_atom": 0, "magnetic_order": "none"}, "run_times": {"this_property": ["Our DFT code, r²SCAN single point with Bader charges (26 atoms, 80 k-points): 17 s on 16 vCPUs (Intel Xeon)."]}}